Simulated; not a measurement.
{"series": "Thermal ALD on Ir(111) with NH3 and then H2", "what_changes": "the metal's precursor", "about": "These values are gathered from the members' own records, and the series may have further members that aren't given here. A pair of members is compared in the methods that have both. The methods disagree on it if two put it in opposite orders, each by more than any stated margin, and it's otherwise too close to tell if one is within that margin. Signs are counted likewise. A percentage is null where the mean size is within the margin. Agreement between methods doesn't show that they're right.", "quantities": [{"quantity": "the lowest temperature at which the film grows, limited or not, in K", "methods_and_checks": ["Our own mean-field simulations of thermal ALD on one face of the film, every 25 °C from 50 to 650 °C, with rate constants from plane-wave DFT: rev-vdW-DF2's structures and vibrations, and each functional's single points. The model has only the film's own surface and buries free carbon only where a quantity says so, so it can miss the decomposition that ends a real window. It assumes that by-products never return, so that an uphill cycle can run, that a dose of Si or B limits itself, and that just one layer of a compound film can react in a cycle, and mixes freely. It also assumes that H and a co-reactant's own species don't crowd the precursor's, though in DFT's layers they do. Many windows rest on that, so a note gives rev-vdW-DF2's value with shared crowding where it differs. Each cycle has its own list of steps, whose choice can change a carbon-bearing precursor's growth hundreds of times, and decide whether there is any. A full layer can jam, since a step's products need their whole size in it, which can give a false lack of growth. Growth counts as the film's where it's near its composition, the precursor doesn't go on depositing with its residues, and no one foreign solid stays favoured, with over one atom a nm² of its foreign elements on the face, through all the doses (in unlimited growth, the precursor's) of the last cycle, or of most of the last ones where they swing. One usually is after some dose, so a real film may be impure. Growth doesn't count as self-limited where a longer dose of the precursor, or of a co-reactant with Al or Zn, was found to raise the deposit steeply, to several layers. All four functionals put every checked deposition from a halide, a carbonyl or RuO4 too far uphill, by about half of its enthalpy's mean size, so a lack of growth, or etching, may be false even where they agree. This model missed our pass mark against published processes (70% of each outcome right, and temperatures within 50 K, better than guessing their median and 75% in order). So did an earlier version, whose cases guided its changes. It ran at its own doses, on flat faces, and is fitted to no case, but wasn't built blind to any. Growth counted, self-limited or not, at any temperature that the paper tried, unless one foreign solid stayed favoured. The figures are rev-vdW-DF2's. Its new cases are too few for a pass. Of 6 processes that grew the metal, it grew it in 3, but all of those are just old cases with one more dose. In 6 that grew an oxide or a nitride, it grew no metal, but nothing else either. For 7 precursors, its temperatures of decomposition were a mean 219 K from the published ones (42% of the absolute temperature; +162 K with its sign), or 120 K (23%; +40 K) if their carbon can become graphite, against 85 K for guessing their median. Many of the published ones are only upper bounds, and one is disputed. On the old cases, which are no test of the changes, it grew the metal in 19 of the 24 that did (RPBE in 4, and rev-vdW-DF2 in 2 if every adsorbate crowds every other), and wrongly in 3 of the 11 that didn't. It was off by 78 K (16%; +58 K) in 18 lowest reported temperatures of growth, against 47 K for guessing, and by 267 K (50%; +255 K) in 8 of decomposition, or 126 K (24%; +37 K) with graphite, against 86 K. Temperatures outside 50 to 650 °C count as those ends, and without graphite 9 of the 15 precursors didn't decompose below 650 °C. Most of the processes that grew the metal burn the ligands of Ru, Rh or Ir, and none confirms the model's growth from a chloride, or of a silicide or an aluminide. The model also missed our pass mark on published processes for Co, Cu, Ni, Pt, W and four nitrides, with no silicide or aluminide among them. They were listed beforehand, but the model was then changed after runs on closely related cycles, and a few weren't calculated. In rev-vdW-DF2 it grew the metal in 13 of 15 that did (7 if every adsorbate crowds every other, and 4 in RPBE), though two of those were only a Cu precursor's own decomposition. The count stayed at 13 until more of nitrogen's steps were added, which made it 14, but that came after these results had been seen, so the gain is no test. It grew the metal in just 2 of 12 more that had been set aside as poorer tests. It grew a conducting nitride in 2 of 10 that did, and only from 450 °C. Of 28 that gave an oxide, another nitride or nothing, it wrongly grew the conductor in 11 (4 with that crowding), and nothing in 14. With O₂ or O₃ as the only co-reactant, all 12 processes of Co, Cu, Ni and W really gave oxides, but it gave the metal in 7. It was off by a mean 122 K (23% of the absolute temperature; +89 K with its sign) in 11 lowest reported temperatures of growth, most of all on the nitrides, against 79 K for guessing their median. In 11 temperatures of decomposition, many only bounds and none on Cu or Ni, it was off by 264 K (51%; +264 K), or 135 K (26%; +84 K) with graphite, against 66 K. Those figures count as 650 °C the 2 that didn't grow below that, and the 7 that didn't decompose (1 with graphite)."], "members": [{"member": "Ir(C2H4)2(acac)", "note": "None up to 923 K in RPBE. With shared crowding, none. The cycles already deposit from 423 K in rev-vdW-DF2 (solid C) and 398 K in optB88-vdW (solid C), and only the favouring of that solid keeps this from counting. How much of it would form wasn't calculated. At 375 °C rev-vdW-DF2 favours solid C after Ir(C2H4)2(acac), by 1.11 eV an atom. The model keeps such atoms on top, for another dose to remove, so a real film may be less pure, or that solid. The precursor's carbon has no sink in the model's main runs, so any that stays shuts the face, and limits the growth by assumption. A lack of deposition by the precursor alone, or a window's upper end, is therefore no sign that it's stable. In the other limit, if its carbon can also become graphite with no barrier, which may be too easy, the precursor alone first goes on depositing at 150 °C in rev-vdW-DF2.", "rev-vdW-DF2": 598.0, "r²SCAN+rVV10": 448.0, "optB88-vdW": 598.0}, {"member": "Ir(C2H4)2Cp", "note": "None up to 923 K in RPBE. With shared crowding, 773 K. The cycles already deposit from 598 K in rev-vdW-DF2 (solid C) and 573 K in optB88-vdW (solid C), and only the favouring of that solid keeps this from counting. How much of it would form wasn't calculated. At 400 °C rev-vdW-DF2 favours solid C after Ir(C2H4)2Cp, by 0.80 eV an atom. The model keeps such atoms on top, for another dose to remove, so a real film may be less pure, or that solid. The precursor's carbon has no sink in the model's main runs, so any that stays shuts the face, and limits the growth by assumption. A lack of deposition by the precursor alone, or a window's upper end, is therefore no sign that it's stable. In the other limit, if its carbon can also become graphite with no barrier, which may be too easy, the precursor alone first goes on depositing at 400 °C in rev-vdW-DF2. Such swings need the model's uniform layer, and may not be real.", "rev-vdW-DF2": 673.0, "r²SCAN+rVV10": 498.0, "optB88-vdW": 673.0}, {"member": "Ir(CH2CHCH2)(CO)3", "note": "None up to 923 K in rev-vdW-DF2, optB88-vdW and RPBE. The cycles already deposit from 348 K in rev-vdW-DF2 (solid C), 348 K in optB88-vdW (solid C) and 448 K in RPBE (solid C), and only the favouring of that solid keeps this from counting. How much of it would form wasn't calculated. The precursor's carbon has no sink in the model's main runs, so any that stays shuts the face, and limits the growth by assumption. A lack of deposition by the precursor alone, or a window's upper end, is therefore no sign that it's stable. In the other limit, if its carbon can also become graphite with no barrier, which may be too easy, the precursor alone first goes on depositing at 75 °C in rev-vdW-DF2. Only thresholds tell the two apart, so it may still rise in step with the dose."}, {"member": "Ir(CH2CHCH2)3", "note": "None up to 923 K in RPBE. With shared crowding, none. How much of it would form wasn't calculated. At 375 °C rev-vdW-DF2 favours solid C after Ir(CH2CHCH2)3, by 1.14 eV an atom. The model keeps such atoms on top, for another dose to remove, so a real film may be less pure, or that solid. As the precursor lands, a ligand already lets go of much of its hold on the metal, so its binding includes that, and its first barriers aren't those of the whole molecule. Whether a search finds such a form is partly chance, and can make similar precursors' binding differ by over 2 eV. The precursor's carbon has no sink in the model's main runs, so any that stays shuts the face, and limits the growth by assumption. A lack of deposition by the precursor alone, or a window's upper end, is therefore no sign that it's stable.", "rev-vdW-DF2": 598.0, "optB88-vdW": 623.0}, {"member": "Ir(CH2CHCHCH2)Cp", "note": "None up to 923 K in RPBE. With shared crowding, none. The cycles already deposit from 573 K in rev-vdW-DF2 (solid C) and 598 K in optB88-vdW (solid C), and only the favouring of that solid keeps this from counting. How much of it would form wasn't calculated. The precursor's carbon has no sink in the model's main runs, so any that stays shuts the face, and limits the growth by assumption. A lack of deposition by the precursor alone, or a window's upper end, is therefore no sign that it's stable. In the other limit, if its carbon can also become graphite with no barrier, which may be too easy, the precursor alone first goes on depositing at 475 °C in rev-vdW-DF2.", "rev-vdW-DF2": 723.0, "r²SCAN+rVV10": 523.0, "optB88-vdW": 698.0}, {"member": "Ir(EtCp)(CO)2", "note": "None up to 923 K in optB88-vdW and RPBE. The cycles already deposit from 473 K in rev-vdW-DF2 (solid C), 573 K in r²SCAN+rVV10 (solid C), 423 K in optB88-vdW (solid C) and 573 K in RPBE (solid C), and only the favouring of that solid keeps this from counting. How much of it would form wasn't calculated. At 400 °C rev-vdW-DF2 favours solid C after Ir(EtCp)(CO)2, by 0.99 eV an atom. The model keeps such atoms on top, for another dose to remove, so a real film may be less pure, or that solid. At 575 °C in rev-vdW-DF2; 600 to 650 °C in r²SCAN+rVV10 the deposit rises in step with the precursor's dose, though the precursor alone deposits almost nothing. That run has only the shared steps, and may crowd the precursor's own O, N or Si differently, so either result may be false. As the precursor lands, a ligand already lets go of much of its hold on the metal, so its binding includes that, and its first barriers aren't those of the whole molecule. Whether a search finds such a form is partly chance, and can make similar precursors' binding differ by over 2 eV. The precursor's carbon has no sink in the model's main runs, so any that stays shuts the face, and limits the growth by assumption. A lack of deposition by the precursor alone, or a window's upper end, is therefore no sign that it's stable. In the other limit, if its carbon can also become graphite with no barrier, which may be too easy, the precursor alone first goes on depositing at 225 °C in rev-vdW-DF2.", "rev-vdW-DF2": 673.0, "r²SCAN+rVV10": 598.0}, {"member": "Ir(EtCp)(chd)", "note": "None up to 923 K in RPBE. With shared crowding, 773 K. The cycles already deposit from 573 K in rev-vdW-DF2 (solid C) and 598 K in optB88-vdW (solid C), and only the favouring of that solid keeps this from counting. How much of it would form wasn't calculated. At 400 °C rev-vdW-DF2 favours solid C after Ir(EtCp)(chd), by 0.68 eV an atom. The model keeps such atoms on top, for another dose to remove, so a real film may be less pure, or that solid. The precursor's carbon has no sink in the model's main runs, so any that stays shuts the face, and limits the growth by assumption. A lack of deposition by the precursor alone, or a window's upper end, is therefore no sign that it's stable. In the other limit, if its carbon can also become graphite with no barrier, which may be too easy, the precursor alone first goes on depositing at 350 °C in rev-vdW-DF2.", "rev-vdW-DF2": 648.0, "r²SCAN+rVV10": 598.0, "optB88-vdW": 673.0}, {"member": "Ir(EtCp)(cod)", "note": "None up to 923 K in RPBE. With shared crowding, 773 K. The cycles already deposit from 598 K in rev-vdW-DF2 (solid C) and 548 K in optB88-vdW (solid C), and only the favouring of that solid keeps this from counting. How much of it would form wasn't calculated. At 400 °C rev-vdW-DF2 favours solid C after Ir(EtCp)(cod), by 0.70 eV an atom. The model keeps such atoms on top, for another dose to remove, so a real film may be less pure, or that solid. The precursor's carbon has no sink in the model's main runs, so any that stays shuts the face, and limits the growth by assumption. A lack of deposition by the precursor alone, or a window's upper end, is therefore no sign that it's stable. In the other limit, if its carbon can also become graphite with no barrier, which may be too easy, the precursor alone first goes on depositing at 350 °C in rev-vdW-DF2.", "rev-vdW-DF2": 648.0, "r²SCAN+rVV10": 623.0, "optB88-vdW": 698.0}, {"member": "Ir(Me-amd)(CO)2", "note": "With shared crowding, none. The cycles already deposit from 448 K in rev-vdW-DF2 (solid C), 423 K in optB88-vdW (solid C) and 448 K in RPBE (solid C), and only the favouring of that solid keeps this from counting. How much of it would form wasn't calculated. At 275 °C rev-vdW-DF2 favours solid C after Ir(Me-amd)(CO)2, by 0.93 eV an atom. The model keeps such atoms on top, for another dose to remove, so a real film may be less pure, or that solid. The precursor's carbon has no sink in the model's main runs, so any that stays shuts the face, and limits the growth by assumption. A lack of deposition by the precursor alone, or a window's upper end, is therefore no sign that it's stable. Only thresholds tell the two apart, so it may still rise in step with the dose.", "rev-vdW-DF2": 523.0, "r²SCAN+rVV10": 423.0, "optB88-vdW": 548.0, "RPBE": 648.0}, {"member": "Ir(MeCp)(chd)", "note": "None up to 923 K in RPBE. With shared crowding, 773 K. The cycles already deposit from 598 K in rev-vdW-DF2 (solid C) and 598 K in optB88-vdW (solid C), and only the favouring of that solid keeps this from counting. How much of it would form wasn't calculated. At 400 °C rev-vdW-DF2 favours solid C after Ir(MeCp)(chd), by 0.68 eV an atom. The model keeps such atoms on top, for another dose to remove, so a real film may be less pure, or that solid. The precursor's carbon has no sink in the model's main runs, so any that stays shuts the face, and limits the growth by assumption. A lack of deposition by the precursor alone, or a window's upper end, is therefore no sign that it's stable. In the other limit, if its carbon can also become graphite with no barrier, which may be too easy, the precursor alone first goes on depositing at 425 °C in rev-vdW-DF2.", "rev-vdW-DF2": 648.0, "r²SCAN+rVV10": 598.0, "optB88-vdW": 673.0}, {"member": "Ir(MeCp)(cod)", "note": "None up to 923 K in RPBE. With shared crowding, 773 K. The cycles already deposit from 648 K in rev-vdW-DF2 (solid C) and 598 K in optB88-vdW (solid C), and only the favouring of that solid keeps this from counting. How much of it would form wasn't calculated. At 400 °C, in most or all of the last cycles, rev-vdW-DF2 favours solid C after Ir(MeCp)(cod), by 0.86 eV an atom. The model keeps such atoms on top, for another dose to remove, so a real film may be less pure, or that solid. The precursor's carbon has no sink in the model's main runs, so any that stays shuts the face, and limits the growth by assumption. A lack of deposition by the precursor alone, or a window's upper end, is therefore no sign that it's stable. In the other limit, if its carbon can also become graphite with no barrier, which may be too easy, the precursor alone first goes on depositing at 400 °C in rev-vdW-DF2. At 400 °C in rev-vdW-DF2; 400 °C in optB88-vdW the cycles don't settle, but swing, and their mean is given. Such swings need the model's uniform layer, and may not be real.", "rev-vdW-DF2": 673.0, "r²SCAN+rVV10": 598.0, "optB88-vdW": 673.0}, {"member": "Ir(acac)(CO)2", "note": "None up to 923 K in rev-vdW-DF2 and optB88-vdW. The cycles already deposit from 423 K in rev-vdW-DF2 (solid C) and 423 K in optB88-vdW (solid C), and only the favouring of that solid keeps this from counting. How much of it would form wasn't calculated. The precursor's carbon has no sink in the model's main runs, so any that stays shuts the face, and limits the growth by assumption. A lack of deposition by the precursor alone, or a window's upper end, is therefore no sign that it's stable.", "r²SCAN+rVV10": 448.0, "RPBE": 698.0}, {"member": "Ir(acac)3", "note": "None up to 923 K in RPBE. With shared crowding, 623 K. The cycles already deposit from 498 K in rev-vdW-DF2 (solid C) and 473 K in optB88-vdW (solid C), and only the favouring of that solid keeps this from counting. How much of it would form wasn't calculated. At 350 °C rev-vdW-DF2 favours solid C after Ir(acac)3, by 0.91 eV an atom. The model keeps such atoms on top, for another dose to remove, so a real film may be less pure, or that solid. The precursor's carbon has no sink in the model's main runs, so any that stays shuts the face, and limits the growth by assumption. A lack of deposition by the precursor alone, or a window's upper end, is therefore no sign that it's stable. In the other limit, if its carbon can also become graphite with no barrier, which may be too easy, the precursor alone first goes on depositing at 225 °C in rev-vdW-DF2.", "rev-vdW-DF2": 573.0, "r²SCAN+rVV10": 498.0, "optB88-vdW": 598.0}, {"member": "Ir(cod)Cp", "note": "None up to 923 K in RPBE. With shared crowding, 798 K. The cycles already deposit from 623 K in rev-vdW-DF2 (solid C) and 573 K in optB88-vdW (solid C), and only the favouring of that solid keeps this from counting. How much of it would form wasn't calculated. The precursor's carbon has no sink in the model's main runs, so any that stays shuts the face, and limits the growth by assumption. A lack of deposition by the precursor alone, or a window's upper end, is therefore no sign that it's stable. In the other limit, if its carbon can also become graphite with no barrier, which may be too easy, the precursor alone first goes on depositing at 450 °C in rev-vdW-DF2.", "rev-vdW-DF2": 748.0, "r²SCAN+rVV10": 598.0, "optB88-vdW": 773.0}, {"member": "Ir(hfac)(CO)2", "note": "None up to 923 K in RPBE. With shared crowding, 648 K. The cycles already deposit from 448 K in rev-vdW-DF2 (solid C), 448 K in r²SCAN+rVV10 (solid C) and 448 K in optB88-vdW (solid C), and only the favouring of that solid keeps this from counting. How much of it would form wasn't calculated. At 350 °C rev-vdW-DF2 favours solid C after Ir(hfac)(CO)2, by 0.79 eV an atom. The model keeps such atoms on top, for another dose to remove, so a real film may be less pure, or that solid. The precursor's carbon has no sink in the model's main runs, so any that stays shuts the face, and limits the growth by assumption. A lack of deposition by the precursor alone, or a window's upper end, is therefore no sign that it's stable. In the other limit, if its carbon can also become graphite with no barrier, which may be too easy, the precursor alone still stops up to 650 °C in rev-vdW-DF2. Other residues, or fragments that don't reach bare C, can still shut the face, so that is no sign of stability either.", "rev-vdW-DF2": 548.0, "r²SCAN+rVV10": 473.0, "optB88-vdW": 573.0}, {"member": "IrCl(CO)3", "note": "The precursor's carbon has no sink in the model's main runs, so any that stays shuts the face, and limits the growth by assumption. A lack of deposition by the precursor alone, or a window's upper end, is therefore no sign that it's stable. IrCl3 (which is assumed to be as volatile as IrI3) leaves as fast as its vapour pressure in the model allows at 525 to 600 °C in rev-vdW-DF2; 575 to 650 °C in r²SCAN+rVV10; 550 to 650 °C in optB88-vdW. That rate is an upper bound, and the pressure can be several powers of ten off, so any etching, onset or end of growth there is unsure.", "r²SCAN+rVV10": 398.0, "RPBE": 473.0}, {"member": "IrCl3", "note": "In rev-vdW-DF2, if it is as volatile as IrI3, IrCl3's dose is over 10,000 times its vapour pressure at 50 to 600 °C, so it would probably just condense there. The model doesn't let it, so any growth there may be false.", "RPBE": 473.0}, {"member": "IrCp(CO)2", "note": "With shared crowding, 798 K. The cycles already deposit from 623 K in rev-vdW-DF2 (solid C), 623 K in optB88-vdW (solid C) and 623 K in RPBE (solid C), and only the favouring of that solid keeps this from counting. How much of it would form wasn't calculated. As the precursor lands, a ligand already lets go of much of its hold on the metal, so its binding includes that, and its first barriers aren't those of the whole molecule. Whether a search finds such a form is partly chance, and can make similar precursors' binding differ by over 2 eV. The precursor's carbon has no sink in the model's main runs, so any that stays shuts the face, and limits the growth by assumption. A lack of deposition by the precursor alone, or a window's upper end, is therefore no sign that it's stable. In the other limit, if its carbon can also become graphite with no barrier, which may be too easy, the precursor alone first goes on depositing at 450 °C in rev-vdW-DF2. At 225 to 275 °C in r²SCAN+rVV10 the cycles don't settle, but swing, and their mean is given. Such swings need the model's uniform layer, and may not be real.", "rev-vdW-DF2": 748.0, "r²SCAN+rVV10": 573.0, "optB88-vdW": 748.0, "RPBE": 798.0}, {"member": "IrF6", "note": "None up to 923 K in RPBE. IrF4 leaves as fast as its vapour pressure in the model allows at 75 °C in r²SCAN+rVV10; 50 °C in optB88-vdW. That rate is an upper bound, and the pressure can be several powers of ten off, so any etching, onset or end of growth there is unsure. Up to 400 °C the film is etched as IrF4 in only some functionals (350 to 400 °C in RPBE), so that may be their error. Whether the film grows up to 400 °C in rev-vdW-DF2 is reversed if a metal atom can join or leave the film with one halogen, as at a kink.", "rev-vdW-DF2": 773.0, "r²SCAN+rVV10": 823.0, "optB88-vdW": 748.0}, {"member": "IrH(CO)4", "note": "Perhaps lower in optB88-vdW and RPBE. The precursor's carbon has no sink in the model's main runs, so any that stays shuts the face, and limits the growth by assumption. A lack of deposition by the precursor alone, or a window's upper end, is therefore no sign that it's stable. In the other limit, if its carbon can also become graphite with no barrier, which may be too easy, the precursor alone first goes on depositing at 75 °C in rev-vdW-DF2.", "rev-vdW-DF2": 348.0}, {"member": "IrH(PF3)4", "note": "None up to 923 K in rev-vdW-DF2, optB88-vdW and RPBE. Growth counts as self-limited at 375 to 400 °C in r²SCAN+rVV10, though it's unlimited at a lower temperature. Only thresholds tell the two apart, so it may still rise in step with the dose. "}]}, {"quantity": "the lowest temperature at which the precursor by itself goes on depositing its metal, or a carbide, nitride, oxide or phosphide of it, in K", "methods_and_checks": ["Our own mean-field simulations of thermal ALD on one face of the film, every 25 °C from 50 to 650 °C, with rate constants from plane-wave DFT: rev-vdW-DF2's structures and vibrations, and each functional's single points. The model has only the film's own surface and buries free carbon only where a quantity says so, so it can miss the decomposition that ends a real window. It assumes that by-products never return, so that an uphill cycle can run, that a dose of Si or B limits itself, and that just one layer of a compound film can react in a cycle, and mixes freely. It also assumes that H and a co-reactant's own species don't crowd the precursor's, though in DFT's layers they do. Many windows rest on that, so a note gives rev-vdW-DF2's value with shared crowding where it differs. Each cycle has its own list of steps, whose choice can change a carbon-bearing precursor's growth hundreds of times, and decide whether there is any. A full layer can jam, since a step's products need their whole size in it, which can give a false lack of growth. Growth counts as the film's where it's near its composition, the precursor doesn't go on depositing with its residues, and no one foreign solid stays favoured, with over one atom a nm² of its foreign elements on the face, through all the doses (in unlimited growth, the precursor's) of the last cycle, or of most of the last ones where they swing. One usually is after some dose, so a real film may be impure. Growth doesn't count as self-limited where a longer dose of the precursor, or of a co-reactant with Al or Zn, was found to raise the deposit steeply, to several layers. All four functionals put every checked deposition from a halide, a carbonyl or RuO4 too far uphill, by about half of its enthalpy's mean size, so a lack of growth, or etching, may be false even where they agree. This model missed our pass mark against published processes (70% of each outcome right, and temperatures within 50 K, better than guessing their median and 75% in order). So did an earlier version, whose cases guided its changes. It ran at its own doses, on flat faces, and is fitted to no case, but wasn't built blind to any. Growth counted, self-limited or not, at any temperature that the paper tried, unless one foreign solid stayed favoured. The figures are rev-vdW-DF2's. Its new cases are too few for a pass. Of 6 processes that grew the metal, it grew it in 3, but all of those are just old cases with one more dose. In 6 that grew an oxide or a nitride, it grew no metal, but nothing else either. For 7 precursors, its temperatures of decomposition were a mean 219 K from the published ones (42% of the absolute temperature; +162 K with its sign), or 120 K (23%; +40 K) if their carbon can become graphite, against 85 K for guessing their median. Many of the published ones are only upper bounds, and one is disputed. On the old cases, which are no test of the changes, it grew the metal in 19 of the 24 that did (RPBE in 4, and rev-vdW-DF2 in 2 if every adsorbate crowds every other), and wrongly in 3 of the 11 that didn't. It was off by 78 K (16%; +58 K) in 18 lowest reported temperatures of growth, against 47 K for guessing, and by 267 K (50%; +255 K) in 8 of decomposition, or 126 K (24%; +37 K) with graphite, against 86 K. Temperatures outside 50 to 650 °C count as those ends, and without graphite 9 of the 15 precursors didn't decompose below 650 °C. Most of the processes that grew the metal burn the ligands of Ru, Rh or Ir, and none confirms the model's growth from a chloride, or of a silicide or an aluminide. The model also missed our pass mark on published processes for Co, Cu, Ni, Pt, W and four nitrides, with no silicide or aluminide among them. They were listed beforehand, but the model was then changed after runs on closely related cycles, and a few weren't calculated. In rev-vdW-DF2 it grew the metal in 13 of 15 that did (7 if every adsorbate crowds every other, and 4 in RPBE), though two of those were only a Cu precursor's own decomposition. The count stayed at 13 until more of nitrogen's steps were added, which made it 14, but that came after these results had been seen, so the gain is no test. It grew the metal in just 2 of 12 more that had been set aside as poorer tests. It grew a conducting nitride in 2 of 10 that did, and only from 450 °C. Of 28 that gave an oxide, another nitride or nothing, it wrongly grew the conductor in 11 (4 with that crowding), and nothing in 14. With O₂ or O₃ as the only co-reactant, all 12 processes of Co, Cu, Ni and W really gave oxides, but it gave the metal in 7. It was off by a mean 122 K (23% of the absolute temperature; +89 K with its sign) in 11 lowest reported temperatures of growth, most of all on the nitrides, against 79 K for guessing their median. In 11 temperatures of decomposition, many only bounds and none on Cu or Ni, it was off by 264 K (51%; +264 K), or 135 K (26%; +84 K) with graphite, against 66 K. Those figures count as 650 °C the 2 that didn't grow below that, and the 7 that didn't decompose (1 with graphite)."], "members": [{"member": "Ir(C2H4)2(acac)", "note": "No temperature can be given in RPBE. The precursor's carbon has no sink in the model's main runs, so any that stays shuts the face, and limits the growth by assumption. A lack of deposition by the precursor alone, or a window's upper end, is therefore no sign that it's stable. In the other limit, if its carbon can also become graphite with no barrier, which may be too easy, the precursor alone first goes on depositing at 150 °C in rev-vdW-DF2.", "rev-vdW-DF2": 623.0, "r²SCAN+rVV10": 648.0, "optB88-vdW": 598.0}, {"member": "Ir(C2H4)2Cp", "note": "No temperature can be given in rev-vdW-DF2, r²SCAN+rVV10, optB88-vdW and RPBE. The precursor's carbon has no sink in the model's main runs, so any that stays shuts the face, and limits the growth by assumption. A lack of deposition by the precursor alone, or a window's upper end, is therefore no sign that it's stable. In the other limit, if its carbon can also become graphite with no barrier, which may be too easy, the precursor alone first goes on depositing at 400 °C in rev-vdW-DF2."}, {"member": "Ir(CH2CHCH2)(CO)3", "note": "The precursor's carbon has no sink in the model's main runs, so any that stays shuts the face, and limits the growth by assumption. A lack of deposition by the precursor alone, or a window's upper end, is therefore no sign that it's stable. In the other limit, if its carbon can also become graphite with no barrier, which may be too easy, the precursor alone first goes on depositing at 75 °C in rev-vdW-DF2.", "rev-vdW-DF2": 348.0, "optB88-vdW": 348.0, "RPBE": 473.0}, {"member": "Ir(CH2CHCH2)3", "note": "No temperature can be given in RPBE. With shared crowding, 623 K. As the precursor lands, a ligand already lets go of much of its hold on the metal, so its binding includes that, and its first barriers aren't those of the whole molecule. Whether a search finds such a form is partly chance, and can make similar precursors' binding differ by over 2 eV. The precursor's carbon has no sink in the model's main runs, so any that stays shuts the face, and limits the growth by assumption. A lack of deposition by the precursor alone, or a window's upper end, is therefore no sign that it's stable.", "rev-vdW-DF2": 673.0, "r²SCAN+rVV10": 573.0, "optB88-vdW": 648.0}, {"member": "Ir(CH2CHCHCH2)Cp", "note": "No temperature can be given in RPBE. With shared crowding, 773 K. The precursor's carbon has no sink in the model's main runs, so any that stays shuts the face, and limits the growth by assumption. A lack of deposition by the precursor alone, or a window's upper end, is therefore no sign that it's stable. In the other limit, if its carbon can also become graphite with no barrier, which may be too easy, the precursor alone first goes on depositing at 475 °C in rev-vdW-DF2.", "rev-vdW-DF2": 848.0, "r²SCAN+rVV10": 873.0, "optB88-vdW": 848.0}, {"member": "Ir(EtCp)(CO)2", "note": "No temperature can be given in r²SCAN+rVV10. At 575 °C in rev-vdW-DF2; 600 to 650 °C in r²SCAN+rVV10 the deposit rises in step with the precursor's dose, though the precursor alone deposits almost nothing. That run has only the shared steps, and may crowd the precursor's own O, N or Si differently, so either result may be false. As the precursor lands, a ligand already lets go of much of its hold on the metal, so its binding includes that, and its first barriers aren't those of the whole molecule. Whether a search finds such a form is partly chance, and can make similar precursors' binding differ by over 2 eV. The precursor's carbon has no sink in the model's main runs, so any that stays shuts the face, and limits the growth by assumption. A lack of deposition by the precursor alone, or a window's upper end, is therefore no sign that it's stable. In the other limit, if its carbon can also become graphite with no barrier, which may be too easy, the precursor alone first goes on depositing at 225 °C in rev-vdW-DF2.", "rev-vdW-DF2": 523.0, "optB88-vdW": 473.0, "RPBE": 598.0}, {"member": "Ir(EtCp)(chd)", "note": "No temperature can be given in rev-vdW-DF2, r²SCAN+rVV10, optB88-vdW and RPBE. The precursor's carbon has no sink in the model's main runs, so any that stays shuts the face, and limits the growth by assumption. A lack of deposition by the precursor alone, or a window's upper end, is therefore no sign that it's stable. In the other limit, if its carbon can also become graphite with no barrier, which may be too easy, the precursor alone first goes on depositing at 350 °C in rev-vdW-DF2."}, {"member": "Ir(EtCp)(cod)", "note": "No temperature can be given in rev-vdW-DF2, r²SCAN+rVV10, optB88-vdW and RPBE. The precursor's carbon has no sink in the model's main runs, so any that stays shuts the face, and limits the growth by assumption. A lack of deposition by the precursor alone, or a window's upper end, is therefore no sign that it's stable. In the other limit, if its carbon can also become graphite with no barrier, which may be too easy, the precursor alone first goes on depositing at 350 °C in rev-vdW-DF2."}, {"member": "Ir(Me-amd)(CO)2", "note": "With shared crowding, 398 K. The precursor's carbon has no sink in the model's main runs, so any that stays shuts the face, and limits the growth by assumption. A lack of deposition by the precursor alone, or a window's upper end, is therefore no sign that it's stable.", "rev-vdW-DF2": 523.0, "r²SCAN+rVV10": 548.0, "optB88-vdW": 448.0, "RPBE": 473.0}, {"member": "Ir(MeCp)(chd)", "note": "No temperature can be given in rev-vdW-DF2, r²SCAN+rVV10, optB88-vdW and RPBE. The precursor's carbon has no sink in the model's main runs, so any that stays shuts the face, and limits the growth by assumption. A lack of deposition by the precursor alone, or a window's upper end, is therefore no sign that it's stable. In the other limit, if its carbon can also become graphite with no barrier, which may be too easy, the precursor alone first goes on depositing at 425 °C in rev-vdW-DF2."}, {"member": "Ir(MeCp)(cod)", "note": "No temperature can be given in rev-vdW-DF2, r²SCAN+rVV10, optB88-vdW and RPBE. The precursor's carbon has no sink in the model's main runs, so any that stays shuts the face, and limits the growth by assumption. A lack of deposition by the precursor alone, or a window's upper end, is therefore no sign that it's stable. In the other limit, if its carbon can also become graphite with no barrier, which may be too easy, the precursor alone first goes on depositing at 400 °C in rev-vdW-DF2."}, {"member": "Ir(acac)(CO)2", "note": "No temperature can be given in RPBE. The precursor's carbon has no sink in the model's main runs, so any that stays shuts the face, and limits the growth by assumption. A lack of deposition by the precursor alone, or a window's upper end, is therefore no sign that it's stable.", "rev-vdW-DF2": 573.0, "r²SCAN+rVV10": 598.0, "optB88-vdW": 573.0}, {"member": "Ir(acac)3", "note": "No temperature can be given in rev-vdW-DF2, r²SCAN+rVV10, optB88-vdW and RPBE. The precursor's carbon has no sink in the model's main runs, so any that stays shuts the face, and limits the growth by assumption. A lack of deposition by the precursor alone, or a window's upper end, is therefore no sign that it's stable. In the other limit, if its carbon can also become graphite with no barrier, which may be too easy, the precursor alone first goes on depositing at 225 °C in rev-vdW-DF2."}, {"member": "Ir(cod)Cp", "note": "No temperature can be given in rev-vdW-DF2, r²SCAN+rVV10, optB88-vdW and RPBE. With shared crowding, 923 K. The precursor's carbon has no sink in the model's main runs, so any that stays shuts the face, and limits the growth by assumption. A lack of deposition by the precursor alone, or a window's upper end, is therefore no sign that it's stable. In the other limit, if its carbon can also become graphite with no barrier, which may be too easy, the precursor alone first goes on depositing at 450 °C in rev-vdW-DF2."}, {"member": "Ir(hfac)(CO)2", "note": "No temperature can be given in rev-vdW-DF2, r²SCAN+rVV10, optB88-vdW and RPBE. The precursor's carbon has no sink in the model's main runs, so any that stays shuts the face, and limits the growth by assumption. A lack of deposition by the precursor alone, or a window's upper end, is therefore no sign that it's stable. In the other limit, if its carbon can also become graphite with no barrier, which may be too easy, the precursor alone still stops up to 650 °C in rev-vdW-DF2. Other residues, or fragments that don't reach bare C, can still shut the face, so that is no sign of stability either."}, {"member": "IrCl(CO)3", "note": "The precursor's carbon has no sink in the model's main runs, so any that stays shuts the face, and limits the growth by assumption. A lack of deposition by the precursor alone, or a window's upper end, is therefore no sign that it's stable. IrCl3 (which is assumed to be as volatile as IrI3) leaves as fast as its vapour pressure in the model allows at 525 to 600 °C in rev-vdW-DF2; 575 to 650 °C in r²SCAN+rVV10; 550 to 650 °C in optB88-vdW. That rate is an upper bound, and the pressure can be several powers of ten off, so any etching, onset or end of growth there is unsure.", "rev-vdW-DF2": 473.0, "r²SCAN+rVV10": 523.0, "optB88-vdW": 498.0, "RPBE": 498.0}, {"member": "IrCl3", "note": "In rev-vdW-DF2, if it is as volatile as IrI3, IrCl3's dose is over 10,000 times its vapour pressure at 50 to 600 °C, so it would probably just condense there. The model doesn't let it, so any growth there may be false.", "rev-vdW-DF2": 498.0, "r²SCAN+rVV10": 548.0, "optB88-vdW": 498.0, "RPBE": 498.0}, {"member": "IrCp(CO)2", "note": "No temperature can be given in rev-vdW-DF2, r²SCAN+rVV10, optB88-vdW and RPBE. As the precursor lands, a ligand already lets go of much of its hold on the metal, so its binding includes that, and its first barriers aren't those of the whole molecule. Whether a search finds such a form is partly chance, and can make similar precursors' binding differ by over 2 eV. The precursor's carbon has no sink in the model's main runs, so any that stays shuts the face, and limits the growth by assumption. A lack of deposition by the precursor alone, or a window's upper end, is therefore no sign that it's stable. In the other limit, if its carbon can also become graphite with no barrier, which may be too easy, the precursor alone first goes on depositing at 450 °C in rev-vdW-DF2."}, {"member": "IrF6", "note": "None up to 923 K in rev-vdW-DF2, r²SCAN+rVV10, optB88-vdW and RPBE."}, {"member": "IrH(CO)4", "note": "The precursor's carbon has no sink in the model's main runs, so any that stays shuts the face, and limits the growth by assumption. A lack of deposition by the precursor alone, or a window's upper end, is therefore no sign that it's stable. In the other limit, if its carbon can also become graphite with no barrier, which may be too easy, the precursor alone first goes on depositing at 75 °C in rev-vdW-DF2.", "rev-vdW-DF2": 348.0, "optB88-vdW": 348.0, "RPBE": 348.0}, {"member": "IrH(PF3)4", "note": "None up to 923 K in rev-vdW-DF2 and RPBE.", "optB88-vdW": 448.0}]}, {"quantity": "the lowest temperature at which one dose of the precursor by itself leaves a C atom a nm² in broken ligands, in K", "methods_and_checks": ["Our own mean-field simulations of thermal ALD on one face of the film, every 25 °C from 50 to 650 °C, with rate constants from plane-wave DFT: rev-vdW-DF2's structures and vibrations, and each functional's single points. The model has only the film's own surface and buries free carbon only where a quantity says so, so it can miss the decomposition that ends a real window. It assumes that by-products never return, so that an uphill cycle can run, that a dose of Si or B limits itself, and that just one layer of a compound film can react in a cycle, and mixes freely. It also assumes that H and a co-reactant's own species don't crowd the precursor's, though in DFT's layers they do. Many windows rest on that, so a note gives rev-vdW-DF2's value with shared crowding where it differs. Each cycle has its own list of steps, whose choice can change a carbon-bearing precursor's growth hundreds of times, and decide whether there is any. A full layer can jam, since a step's products need their whole size in it, which can give a false lack of growth. Growth counts as the film's where it's near its composition, the precursor doesn't go on depositing with its residues, and no one foreign solid stays favoured, with over one atom a nm² of its foreign elements on the face, through all the doses (in unlimited growth, the precursor's) of the last cycle, or of most of the last ones where they swing. One usually is after some dose, so a real film may be impure. Growth doesn't count as self-limited where a longer dose of the precursor, or of a co-reactant with Al or Zn, was found to raise the deposit steeply, to several layers. All four functionals put every checked deposition from a halide, a carbonyl or RuO4 too far uphill, by about half of its enthalpy's mean size, so a lack of growth, or etching, may be false even where they agree. This model missed our pass mark against published processes (70% of each outcome right, and temperatures within 50 K, better than guessing their median and 75% in order). So did an earlier version, whose cases guided its changes. It ran at its own doses, on flat faces, and is fitted to no case, but wasn't built blind to any. Growth counted, self-limited or not, at any temperature that the paper tried, unless one foreign solid stayed favoured. The figures are rev-vdW-DF2's. Its new cases are too few for a pass. Of 6 processes that grew the metal, it grew it in 3, but all of those are just old cases with one more dose. In 6 that grew an oxide or a nitride, it grew no metal, but nothing else either. For 7 precursors, its temperatures of decomposition were a mean 219 K from the published ones (42% of the absolute temperature; +162 K with its sign), or 120 K (23%; +40 K) if their carbon can become graphite, against 85 K for guessing their median. Many of the published ones are only upper bounds, and one is disputed. On the old cases, which are no test of the changes, it grew the metal in 19 of the 24 that did (RPBE in 4, and rev-vdW-DF2 in 2 if every adsorbate crowds every other), and wrongly in 3 of the 11 that didn't. It was off by 78 K (16%; +58 K) in 18 lowest reported temperatures of growth, against 47 K for guessing, and by 267 K (50%; +255 K) in 8 of decomposition, or 126 K (24%; +37 K) with graphite, against 86 K. Temperatures outside 50 to 650 °C count as those ends, and without graphite 9 of the 15 precursors didn't decompose below 650 °C. Most of the processes that grew the metal burn the ligands of Ru, Rh or Ir, and none confirms the model's growth from a chloride, or of a silicide or an aluminide. The model also missed our pass mark on published processes for Co, Cu, Ni, Pt, W and four nitrides, with no silicide or aluminide among them. They were listed beforehand, but the model was then changed after runs on closely related cycles, and a few weren't calculated. In rev-vdW-DF2 it grew the metal in 13 of 15 that did (7 if every adsorbate crowds every other, and 4 in RPBE), though two of those were only a Cu precursor's own decomposition. The count stayed at 13 until more of nitrogen's steps were added, which made it 14, but that came after these results had been seen, so the gain is no test. It grew the metal in just 2 of 12 more that had been set aside as poorer tests. It grew a conducting nitride in 2 of 10 that did, and only from 450 °C. Of 28 that gave an oxide, another nitride or nothing, it wrongly grew the conductor in 11 (4 with that crowding), and nothing in 14. With O₂ or O₃ as the only co-reactant, all 12 processes of Co, Cu, Ni and W really gave oxides, but it gave the metal in 7. It was off by a mean 122 K (23% of the absolute temperature; +89 K with its sign) in 11 lowest reported temperatures of growth, most of all on the nitrides, against 79 K for guessing their median. In 11 temperatures of decomposition, many only bounds and none on Cu or Ni, it was off by 264 K (51%; +264 K), or 135 K (26%; +84 K) with graphite, against 66 K. Those figures count as 650 °C the 2 that didn't grow below that, and the 7 that didn't decompose (1 with graphite)."], "members": [{"member": "Ir(C2H4)2(acac)", "note": "None up to 923 K in RPBE. Perhaps lower in rev-vdW-DF2, r²SCAN+rVV10 and optB88-vdW. The precursor's carbon has no sink in the model's main runs, so any that stays shuts the face, and limits the growth by assumption. A lack of deposition by the precursor alone, or a window's upper end, is therefore no sign that it's stable. In the other limit, if its carbon can also become graphite with no barrier, which may be too easy, the precursor alone first goes on depositing at 150 °C in rev-vdW-DF2."}, {"member": "Ir(C2H4)2Cp", "note": "None up to 923 K in RPBE. Perhaps lower in rev-vdW-DF2, r²SCAN+rVV10 and optB88-vdW. The precursor's carbon has no sink in the model's main runs, so any that stays shuts the face, and limits the growth by assumption. A lack of deposition by the precursor alone, or a window's upper end, is therefore no sign that it's stable. In the other limit, if its carbon can also become graphite with no barrier, which may be too easy, the precursor alone first goes on depositing at 400 °C in rev-vdW-DF2."}, {"member": "Ir(CH2CHCH2)(CO)3", "note": "Perhaps lower in rev-vdW-DF2, r²SCAN+rVV10 and optB88-vdW. With shared crowding, 398 K. The precursor's carbon has no sink in the model's main runs, so any that stays shuts the face, and limits the growth by assumption. A lack of deposition by the precursor alone, or a window's upper end, is therefore no sign that it's stable. In the other limit, if its carbon can also become graphite with no barrier, which may be too easy, the precursor alone first goes on depositing at 75 °C in rev-vdW-DF2.", "RPBE": 498.0}, {"member": "Ir(CH2CHCH2)3", "note": "None up to 923 K in RPBE. Perhaps lower in rev-vdW-DF2, r²SCAN+rVV10 and optB88-vdW. As the precursor lands, a ligand already lets go of much of its hold on the metal, so its binding includes that, and its first barriers aren't those of the whole molecule. Whether a search finds such a form is partly chance, and can make similar precursors' binding differ by over 2 eV. The precursor's carbon has no sink in the model's main runs, so any that stays shuts the face, and limits the growth by assumption. A lack of deposition by the precursor alone, or a window's upper end, is therefore no sign that it's stable."}, {"member": "Ir(CH2CHCHCH2)Cp", "note": "None up to 923 K in RPBE. Perhaps lower in rev-vdW-DF2, r²SCAN+rVV10 and optB88-vdW. The precursor's carbon has no sink in the model's main runs, so any that stays shuts the face, and limits the growth by assumption. A lack of deposition by the precursor alone, or a window's upper end, is therefore no sign that it's stable. In the other limit, if its carbon can also become graphite with no barrier, which may be too easy, the precursor alone first goes on depositing at 475 °C in rev-vdW-DF2."}, {"member": "Ir(EtCp)(CO)2", "note": "Perhaps lower in rev-vdW-DF2, r²SCAN+rVV10 and optB88-vdW. At 575 °C in rev-vdW-DF2; 600 to 650 °C in r²SCAN+rVV10 the deposit rises in step with the precursor's dose, though the precursor alone deposits almost nothing. That run has only the shared steps, and may crowd the precursor's own O, N or Si differently, so either result may be false. As the precursor lands, a ligand already lets go of much of its hold on the metal, so its binding includes that, and its first barriers aren't those of the whole molecule. Whether a search finds such a form is partly chance, and can make similar precursors' binding differ by over 2 eV. The precursor's carbon has no sink in the model's main runs, so any that stays shuts the face, and limits the growth by assumption. A lack of deposition by the precursor alone, or a window's upper end, is therefore no sign that it's stable. In the other limit, if its carbon can also become graphite with no barrier, which may be too easy, the precursor alone first goes on depositing at 225 °C in rev-vdW-DF2.", "RPBE": 523.0}, {"member": "Ir(EtCp)(chd)", "note": "None up to 923 K in RPBE. Perhaps lower in rev-vdW-DF2, r²SCAN+rVV10 and optB88-vdW. The precursor's carbon has no sink in the model's main runs, so any that stays shuts the face, and limits the growth by assumption. A lack of deposition by the precursor alone, or a window's upper end, is therefore no sign that it's stable. In the other limit, if its carbon can also become graphite with no barrier, which may be too easy, the precursor alone first goes on depositing at 350 °C in rev-vdW-DF2."}, {"member": "Ir(EtCp)(cod)", "note": "None up to 923 K in RPBE. Perhaps lower in rev-vdW-DF2, r²SCAN+rVV10 and optB88-vdW. The precursor's carbon has no sink in the model's main runs, so any that stays shuts the face, and limits the growth by assumption. A lack of deposition by the precursor alone, or a window's upper end, is therefore no sign that it's stable. In the other limit, if its carbon can also become graphite with no barrier, which may be too easy, the precursor alone first goes on depositing at 350 °C in rev-vdW-DF2."}, {"member": "Ir(Me-amd)(CO)2", "note": "Perhaps lower in rev-vdW-DF2, r²SCAN+rVV10 and optB88-vdW. The precursor's carbon has no sink in the model's main runs, so any that stays shuts the face, and limits the growth by assumption. A lack of deposition by the precursor alone, or a window's upper end, is therefore no sign that it's stable.", "RPBE": 448.0}, {"member": "Ir(MeCp)(chd)", "note": "None up to 923 K in RPBE. Perhaps lower in rev-vdW-DF2, r²SCAN+rVV10 and optB88-vdW. The precursor's carbon has no sink in the model's main runs, so any that stays shuts the face, and limits the growth by assumption. A lack of deposition by the precursor alone, or a window's upper end, is therefore no sign that it's stable. In the other limit, if its carbon can also become graphite with no barrier, which may be too easy, the precursor alone first goes on depositing at 425 °C in rev-vdW-DF2."}, {"member": "Ir(MeCp)(cod)", "note": "None up to 923 K in RPBE. Perhaps lower in rev-vdW-DF2, r²SCAN+rVV10 and optB88-vdW. The precursor's carbon has no sink in the model's main runs, so any that stays shuts the face, and limits the growth by assumption. A lack of deposition by the precursor alone, or a window's upper end, is therefore no sign that it's stable. In the other limit, if its carbon can also become graphite with no barrier, which may be too easy, the precursor alone first goes on depositing at 400 °C in rev-vdW-DF2."}, {"member": "Ir(acac)(CO)2", "note": "None up to 923 K in RPBE. Perhaps lower in rev-vdW-DF2, r²SCAN+rVV10 and optB88-vdW. The precursor's carbon has no sink in the model's main runs, so any that stays shuts the face, and limits the growth by assumption. A lack of deposition by the precursor alone, or a window's upper end, is therefore no sign that it's stable."}, {"member": "Ir(acac)3", "note": "None up to 923 K in RPBE. Perhaps lower in rev-vdW-DF2, r²SCAN+rVV10 and optB88-vdW. The precursor's carbon has no sink in the model's main runs, so any that stays shuts the face, and limits the growth by assumption. A lack of deposition by the precursor alone, or a window's upper end, is therefore no sign that it's stable. In the other limit, if its carbon can also become graphite with no barrier, which may be too easy, the precursor alone first goes on depositing at 225 °C in rev-vdW-DF2."}, {"member": "Ir(cod)Cp", "note": "None up to 923 K in RPBE. Perhaps lower in rev-vdW-DF2, r²SCAN+rVV10 and optB88-vdW. The precursor's carbon has no sink in the model's main runs, so any that stays shuts the face, and limits the growth by assumption. A lack of deposition by the precursor alone, or a window's upper end, is therefore no sign that it's stable. In the other limit, if its carbon can also become graphite with no barrier, which may be too easy, the precursor alone first goes on depositing at 450 °C in rev-vdW-DF2."}, {"member": "Ir(hfac)(CO)2", "note": "None up to 923 K in RPBE. Perhaps lower in rev-vdW-DF2, r²SCAN+rVV10 and optB88-vdW. The precursor's carbon has no sink in the model's main runs, so any that stays shuts the face, and limits the growth by assumption. A lack of deposition by the precursor alone, or a window's upper end, is therefore no sign that it's stable. In the other limit, if its carbon can also become graphite with no barrier, which may be too easy, the precursor alone still stops up to 650 °C in rev-vdW-DF2. Other residues, or fragments that don't reach bare C, can still shut the face, so that is no sign of stability either."}, {"member": "IrCl(CO)3", "note": "None up to 923 K in rev-vdW-DF2, r²SCAN+rVV10, optB88-vdW and RPBE. The precursor's carbon has no sink in the model's main runs, so any that stays shuts the face, and limits the growth by assumption. A lack of deposition by the precursor alone, or a window's upper end, is therefore no sign that it's stable. IrCl3 (which is assumed to be as volatile as IrI3) leaves as fast as its vapour pressure in the model allows at 525 to 600 °C in rev-vdW-DF2; 575 to 650 °C in r²SCAN+rVV10; 550 to 650 °C in optB88-vdW. That rate is an upper bound, and the pressure can be several powers of ten off, so any etching, onset or end of growth there is unsure."}, {"member": "IrCp(CO)2", "note": "Perhaps lower in rev-vdW-DF2, r²SCAN+rVV10 and optB88-vdW. As the precursor lands, a ligand already lets go of much of its hold on the metal, so its binding includes that, and its first barriers aren't those of the whole molecule. Whether a search finds such a form is partly chance, and can make similar precursors' binding differ by over 2 eV. The precursor's carbon has no sink in the model's main runs, so any that stays shuts the face, and limits the growth by assumption. A lack of deposition by the precursor alone, or a window's upper end, is therefore no sign that it's stable. In the other limit, if its carbon can also become graphite with no barrier, which may be too easy, the precursor alone first goes on depositing at 450 °C in rev-vdW-DF2.", "RPBE": 598.0}, {"member": "IrH(CO)4", "note": "None up to 923 K in rev-vdW-DF2, r²SCAN+rVV10, optB88-vdW and RPBE. The precursor's carbon has no sink in the model's main runs, so any that stays shuts the face, and limits the growth by assumption. A lack of deposition by the precursor alone, or a window's upper end, is therefore no sign that it's stable. In the other limit, if its carbon can also become graphite with no barrier, which may be too easy, the precursor alone first goes on depositing at 75 °C in rev-vdW-DF2."}]}, {"quantity": "the lowest temperature at which the precursor by itself goes on depositing if its carbon can also become graphite with no barrier, in K", "methods_and_checks": ["Our own mean-field simulations of thermal ALD on one face of the film, every 25 °C from 50 to 650 °C, with rate constants from plane-wave DFT: rev-vdW-DF2's structures and vibrations, and each functional's single points. The model has only the film's own surface and buries free carbon only where a quantity says so, so it can miss the decomposition that ends a real window. It assumes that by-products never return, so that an uphill cycle can run, that a dose of Si or B limits itself, and that just one layer of a compound film can react in a cycle, and mixes freely. It also assumes that H and a co-reactant's own species don't crowd the precursor's, though in DFT's layers they do. Many windows rest on that, so a note gives rev-vdW-DF2's value with shared crowding where it differs. Each cycle has its own list of steps, whose choice can change a carbon-bearing precursor's growth hundreds of times, and decide whether there is any. A full layer can jam, since a step's products need their whole size in it, which can give a false lack of growth. Growth counts as the film's where it's near its composition, the precursor doesn't go on depositing with its residues, and no one foreign solid stays favoured, with over one atom a nm² of its foreign elements on the face, through all the doses (in unlimited growth, the precursor's) of the last cycle, or of most of the last ones where they swing. One usually is after some dose, so a real film may be impure. Growth doesn't count as self-limited where a longer dose of the precursor, or of a co-reactant with Al or Zn, was found to raise the deposit steeply, to several layers. All four functionals put every checked deposition from a halide, a carbonyl or RuO4 too far uphill, by about half of its enthalpy's mean size, so a lack of growth, or etching, may be false even where they agree. This model missed our pass mark against published processes (70% of each outcome right, and temperatures within 50 K, better than guessing their median and 75% in order). So did an earlier version, whose cases guided its changes. It ran at its own doses, on flat faces, and is fitted to no case, but wasn't built blind to any. Growth counted, self-limited or not, at any temperature that the paper tried, unless one foreign solid stayed favoured. The figures are rev-vdW-DF2's. Its new cases are too few for a pass. Of 6 processes that grew the metal, it grew it in 3, but all of those are just old cases with one more dose. In 6 that grew an oxide or a nitride, it grew no metal, but nothing else either. For 7 precursors, its temperatures of decomposition were a mean 219 K from the published ones (42% of the absolute temperature; +162 K with its sign), or 120 K (23%; +40 K) if their carbon can become graphite, against 85 K for guessing their median. Many of the published ones are only upper bounds, and one is disputed. On the old cases, which are no test of the changes, it grew the metal in 19 of the 24 that did (RPBE in 4, and rev-vdW-DF2 in 2 if every adsorbate crowds every other), and wrongly in 3 of the 11 that didn't. It was off by 78 K (16%; +58 K) in 18 lowest reported temperatures of growth, against 47 K for guessing, and by 267 K (50%; +255 K) in 8 of decomposition, or 126 K (24%; +37 K) with graphite, against 86 K. Temperatures outside 50 to 650 °C count as those ends, and without graphite 9 of the 15 precursors didn't decompose below 650 °C. Most of the processes that grew the metal burn the ligands of Ru, Rh or Ir, and none confirms the model's growth from a chloride, or of a silicide or an aluminide. The model also missed our pass mark on published processes for Co, Cu, Ni, Pt, W and four nitrides, with no silicide or aluminide among them. They were listed beforehand, but the model was then changed after runs on closely related cycles, and a few weren't calculated. In rev-vdW-DF2 it grew the metal in 13 of 15 that did (7 if every adsorbate crowds every other, and 4 in RPBE), though two of those were only a Cu precursor's own decomposition. The count stayed at 13 until more of nitrogen's steps were added, which made it 14, but that came after these results had been seen, so the gain is no test. It grew the metal in just 2 of 12 more that had been set aside as poorer tests. It grew a conducting nitride in 2 of 10 that did, and only from 450 °C. Of 28 that gave an oxide, another nitride or nothing, it wrongly grew the conductor in 11 (4 with that crowding), and nothing in 14. With O₂ or O₃ as the only co-reactant, all 12 processes of Co, Cu, Ni and W really gave oxides, but it gave the metal in 7. It was off by a mean 122 K (23% of the absolute temperature; +89 K with its sign) in 11 lowest reported temperatures of growth, most of all on the nitrides, against 79 K for guessing their median. In 11 temperatures of decomposition, many only bounds and none on Cu or Ni, it was off by 264 K (51%; +264 K), or 135 K (26%; +84 K) with graphite, against 66 K. Those figures count as 650 °C the 2 that didn't grow below that, and the 7 that didn't decompose (1 with graphite)."], "members": [{"member": "Ir(C2H4)2(acac)", "note": "No temperature can be given in RPBE. With shared crowding, 448 K. The precursor's carbon has no sink in the model's main runs, so any that stays shuts the face, and limits the growth by assumption. A lack of deposition by the precursor alone, or a window's upper end, is therefore no sign that it's stable. In the other limit, if its carbon can also become graphite with no barrier, which may be too easy, the precursor alone first goes on depositing at 150 °C in rev-vdW-DF2.", "rev-vdW-DF2": 423.0, "r²SCAN+rVV10": 473.0, "optB88-vdW": 423.0}, {"member": "Ir(C2H4)2Cp", "note": "No temperature can be given in RPBE. The precursor's carbon has no sink in the model's main runs, so any that stays shuts the face, and limits the growth by assumption. A lack of deposition by the precursor alone, or a window's upper end, is therefore no sign that it's stable. In the other limit, if its carbon can also become graphite with no barrier, which may be too easy, the precursor alone first goes on depositing at 400 °C in rev-vdW-DF2.", "rev-vdW-DF2": 673.0, "r²SCAN+rVV10": 698.0, "optB88-vdW": 673.0}, {"member": "Ir(CH2CHCH2)(CO)3", "note": "The precursor's carbon has no sink in the model's main runs, so any that stays shuts the face, and limits the growth by assumption. A lack of deposition by the precursor alone, or a window's upper end, is therefore no sign that it's stable. In the other limit, if its carbon can also become graphite with no barrier, which may be too easy, the precursor alone first goes on depositing at 75 °C in rev-vdW-DF2.", "rev-vdW-DF2": 348.0, "optB88-vdW": 348.0, "RPBE": 473.0}, {"member": "Ir(CH2CHCH2)3", "note": "No temperature can be given in RPBE. As the precursor lands, a ligand already lets go of much of its hold on the metal, so its binding includes that, and its first barriers aren't those of the whole molecule. Whether a search finds such a form is partly chance, and can make similar precursors' binding differ by over 2 eV. The precursor's carbon has no sink in the model's main runs, so any that stays shuts the face, and limits the growth by assumption. A lack of deposition by the precursor alone, or a window's upper end, is therefore no sign that it's stable.", "rev-vdW-DF2": 473.0, "r²SCAN+rVV10": 523.0, "optB88-vdW": 473.0}, {"member": "Ir(CH2CHCHCH2)Cp", "note": "No temperature can be given in RPBE. With shared crowding, 723 K. The precursor's carbon has no sink in the model's main runs, so any that stays shuts the face, and limits the growth by assumption. A lack of deposition by the precursor alone, or a window's upper end, is therefore no sign that it's stable. In the other limit, if its carbon can also become graphite with no barrier, which may be too easy, the precursor alone first goes on depositing at 475 °C in rev-vdW-DF2.", "rev-vdW-DF2": 748.0, "r²SCAN+rVV10": 773.0, "optB88-vdW": 748.0}, {"member": "Ir(EtCp)(CO)2", "note": "At 575 °C in rev-vdW-DF2; 600 to 650 °C in r²SCAN+rVV10 the deposit rises in step with the precursor's dose, though the precursor alone deposits almost nothing. That run has only the shared steps, and may crowd the precursor's own O, N or Si differently, so either result may be false. As the precursor lands, a ligand already lets go of much of its hold on the metal, so its binding includes that, and its first barriers aren't those of the whole molecule. Whether a search finds such a form is partly chance, and can make similar precursors' binding differ by over 2 eV. The precursor's carbon has no sink in the model's main runs, so any that stays shuts the face, and limits the growth by assumption. A lack of deposition by the precursor alone, or a window's upper end, is therefore no sign that it's stable. In the other limit, if its carbon can also become graphite with no barrier, which may be too easy, the precursor alone first goes on depositing at 225 °C in rev-vdW-DF2.", "rev-vdW-DF2": 498.0, "r²SCAN+rVV10": 573.0, "optB88-vdW": 473.0, "RPBE": 598.0}, {"member": "Ir(EtCp)(chd)", "note": "No temperature can be given in RPBE. The precursor's carbon has no sink in the model's main runs, so any that stays shuts the face, and limits the growth by assumption. A lack of deposition by the precursor alone, or a window's upper end, is therefore no sign that it's stable. In the other limit, if its carbon can also become graphite with no barrier, which may be too easy, the precursor alone first goes on depositing at 350 °C in rev-vdW-DF2.", "rev-vdW-DF2": 623.0, "r²SCAN+rVV10": 673.0, "optB88-vdW": 623.0}, {"member": "Ir(EtCp)(cod)", "note": "No temperature can be given in RPBE. The precursor's carbon has no sink in the model's main runs, so any that stays shuts the face, and limits the growth by assumption. A lack of deposition by the precursor alone, or a window's upper end, is therefore no sign that it's stable. In the other limit, if its carbon can also become graphite with no barrier, which may be too easy, the precursor alone first goes on depositing at 350 °C in rev-vdW-DF2.", "rev-vdW-DF2": 623.0, "r²SCAN+rVV10": 698.0, "optB88-vdW": 623.0}, {"member": "Ir(Me-amd)(CO)2", "note": "With shared crowding, 398 K. The precursor's carbon has no sink in the model's main runs, so any that stays shuts the face, and limits the growth by assumption. A lack of deposition by the precursor alone, or a window's upper end, is therefore no sign that it's stable.", "rev-vdW-DF2": 448.0, "r²SCAN+rVV10": 498.0, "optB88-vdW": 448.0, "RPBE": 473.0}, {"member": "Ir(MeCp)(chd)", "note": "No temperature can be given in RPBE. With shared crowding, 673 K. The precursor's carbon has no sink in the model's main runs, so any that stays shuts the face, and limits the growth by assumption. A lack of deposition by the precursor alone, or a window's upper end, is therefore no sign that it's stable. In the other limit, if its carbon can also become graphite with no barrier, which may be too easy, the precursor alone first goes on depositing at 425 °C in rev-vdW-DF2.", "rev-vdW-DF2": 698.0, "r²SCAN+rVV10": 748.0, "optB88-vdW": 673.0}, {"member": "Ir(MeCp)(cod)", "note": "No temperature can be given in RPBE. With shared crowding, 648 K. The precursor's carbon has no sink in the model's main runs, so any that stays shuts the face, and limits the growth by assumption. A lack of deposition by the precursor alone, or a window's upper end, is therefore no sign that it's stable. In the other limit, if its carbon can also become graphite with no barrier, which may be too easy, the precursor alone first goes on depositing at 400 °C in rev-vdW-DF2.", "rev-vdW-DF2": 673.0, "r²SCAN+rVV10": 673.0, "optB88-vdW": 773.0}, {"member": "Ir(acac)(CO)2", "note": "The precursor's carbon has no sink in the model's main runs, so any that stays shuts the face, and limits the growth by assumption. A lack of deposition by the precursor alone, or a window's upper end, is therefore no sign that it's stable.", "rev-vdW-DF2": 448.0, "r²SCAN+rVV10": 473.0, "optB88-vdW": 448.0, "RPBE": 523.0}, {"member": "Ir(acac)3", "note": "No temperature can be given in RPBE. The precursor's carbon has no sink in the model's main runs, so any that stays shuts the face, and limits the growth by assumption. A lack of deposition by the precursor alone, or a window's upper end, is therefore no sign that it's stable. In the other limit, if its carbon can also become graphite with no barrier, which may be too easy, the precursor alone first goes on depositing at 225 °C in rev-vdW-DF2.", "rev-vdW-DF2": 498.0, "r²SCAN+rVV10": 548.0, "optB88-vdW": 498.0}, {"member": "Ir(cod)Cp", "note": "No temperature can be given in RPBE. With shared crowding, 698 K. The precursor's carbon has no sink in the model's main runs, so any that stays shuts the face, and limits the growth by assumption. A lack of deposition by the precursor alone, or a window's upper end, is therefore no sign that it's stable. In the other limit, if its carbon can also become graphite with no barrier, which may be too easy, the precursor alone first goes on depositing at 450 °C in rev-vdW-DF2.", "rev-vdW-DF2": 723.0, "r²SCAN+rVV10": 773.0, "optB88-vdW": 748.0}, {"member": "Ir(hfac)(CO)2", "note": "No temperature can be given in rev-vdW-DF2, r²SCAN+rVV10, optB88-vdW and RPBE. The precursor's carbon has no sink in the model's main runs, so any that stays shuts the face, and limits the growth by assumption. A lack of deposition by the precursor alone, or a window's upper end, is therefore no sign that it's stable. In the other limit, if its carbon can also become graphite with no barrier, which may be too easy, the precursor alone still stops up to 650 °C in rev-vdW-DF2. Other residues, or fragments that don't reach bare C, can still shut the face, so that is no sign of stability either."}, {"member": "IrCl(CO)3", "note": "The precursor's carbon has no sink in the model's main runs, so any that stays shuts the face, and limits the growth by assumption. A lack of deposition by the precursor alone, or a window's upper end, is therefore no sign that it's stable. IrCl3 (which is assumed to be as volatile as IrI3) leaves as fast as its vapour pressure in the model allows at 525 to 600 °C in rev-vdW-DF2; 575 to 650 °C in r²SCAN+rVV10; 550 to 650 °C in optB88-vdW. That rate is an upper bound, and the pressure can be several powers of ten off, so any etching, onset or end of growth there is unsure.", "rev-vdW-DF2": 473.0, "r²SCAN+rVV10": 523.0, "optB88-vdW": 498.0, "RPBE": 498.0}, {"member": "IrCp(CO)2", "note": "As the precursor lands, a ligand already lets go of much of its hold on the metal, so its binding includes that, and its first barriers aren't those of the whole molecule. Whether a search finds such a form is partly chance, and can make similar precursors' binding differ by over 2 eV. The precursor's carbon has no sink in the model's main runs, so any that stays shuts the face, and limits the growth by assumption. A lack of deposition by the precursor alone, or a window's upper end, is therefore no sign that it's stable. In the other limit, if its carbon can also become graphite with no barrier, which may be too easy, the precursor alone first goes on depositing at 450 °C in rev-vdW-DF2.", "rev-vdW-DF2": 723.0, "r²SCAN+rVV10": 748.0, "optB88-vdW": 723.0, "RPBE": 673.0}, {"member": "IrH(CO)4", "note": "The precursor's carbon has no sink in the model's main runs, so any that stays shuts the face, and limits the growth by assumption. A lack of deposition by the precursor alone, or a window's upper end, is therefore no sign that it's stable. In the other limit, if its carbon can also become graphite with no barrier, which may be too easy, the precursor alone first goes on depositing at 75 °C in rev-vdW-DF2.", "rev-vdW-DF2": 348.0, "optB88-vdW": 348.0, "RPBE": 348.0}]}, {"quantity": "the width of the film's window of self-limited growth up to 400 °C, in K (25 for each temperature in it)", "methods_and_checks": ["Our own mean-field simulations of thermal ALD on one face of the film, every 25 °C from 50 to 650 °C, with rate constants from plane-wave DFT: rev-vdW-DF2's structures and vibrations, and each functional's single points. The model has only the film's own surface and buries free carbon only where a quantity says so, so it can miss the decomposition that ends a real window. It assumes that by-products never return, so that an uphill cycle can run, that a dose of Si or B limits itself, and that just one layer of a compound film can react in a cycle, and mixes freely. It also assumes that H and a co-reactant's own species don't crowd the precursor's, though in DFT's layers they do. Many windows rest on that, so a note gives rev-vdW-DF2's value with shared crowding where it differs. Each cycle has its own list of steps, whose choice can change a carbon-bearing precursor's growth hundreds of times, and decide whether there is any. A full layer can jam, since a step's products need their whole size in it, which can give a false lack of growth. Growth counts as the film's where it's near its composition, the precursor doesn't go on depositing with its residues, and no one foreign solid stays favoured, with over one atom a nm² of its foreign elements on the face, through all the doses (in unlimited growth, the precursor's) of the last cycle, or of most of the last ones where they swing. One usually is after some dose, so a real film may be impure. Growth doesn't count as self-limited where a longer dose of the precursor, or of a co-reactant with Al or Zn, was found to raise the deposit steeply, to several layers. All four functionals put every checked deposition from a halide, a carbonyl or RuO4 too far uphill, by about half of its enthalpy's mean size, so a lack of growth, or etching, may be false even where they agree. This model missed our pass mark against published processes (70% of each outcome right, and temperatures within 50 K, better than guessing their median and 75% in order). So did an earlier version, whose cases guided its changes. It ran at its own doses, on flat faces, and is fitted to no case, but wasn't built blind to any. Growth counted, self-limited or not, at any temperature that the paper tried, unless one foreign solid stayed favoured. The figures are rev-vdW-DF2's. Its new cases are too few for a pass. Of 6 processes that grew the metal, it grew it in 3, but all of those are just old cases with one more dose. In 6 that grew an oxide or a nitride, it grew no metal, but nothing else either. For 7 precursors, its temperatures of decomposition were a mean 219 K from the published ones (42% of the absolute temperature; +162 K with its sign), or 120 K (23%; +40 K) if their carbon can become graphite, against 85 K for guessing their median. Many of the published ones are only upper bounds, and one is disputed. On the old cases, which are no test of the changes, it grew the metal in 19 of the 24 that did (RPBE in 4, and rev-vdW-DF2 in 2 if every adsorbate crowds every other), and wrongly in 3 of the 11 that didn't. It was off by 78 K (16%; +58 K) in 18 lowest reported temperatures of growth, against 47 K for guessing, and by 267 K (50%; +255 K) in 8 of decomposition, or 126 K (24%; +37 K) with graphite, against 86 K. Temperatures outside 50 to 650 °C count as those ends, and without graphite 9 of the 15 precursors didn't decompose below 650 °C. Most of the processes that grew the metal burn the ligands of Ru, Rh or Ir, and none confirms the model's growth from a chloride, or of a silicide or an aluminide. The model also missed our pass mark on published processes for Co, Cu, Ni, Pt, W and four nitrides, with no silicide or aluminide among them. They were listed beforehand, but the model was then changed after runs on closely related cycles, and a few weren't calculated. In rev-vdW-DF2 it grew the metal in 13 of 15 that did (7 if every adsorbate crowds every other, and 4 in RPBE), though two of those were only a Cu precursor's own decomposition. The count stayed at 13 until more of nitrogen's steps were added, which made it 14, but that came after these results had been seen, so the gain is no test. It grew the metal in just 2 of 12 more that had been set aside as poorer tests. It grew a conducting nitride in 2 of 10 that did, and only from 450 °C. Of 28 that gave an oxide, another nitride or nothing, it wrongly grew the conductor in 11 (4 with that crowding), and nothing in 14. With O₂ or O₃ as the only co-reactant, all 12 processes of Co, Cu, Ni and W really gave oxides, but it gave the metal in 7. It was off by a mean 122 K (23% of the absolute temperature; +89 K with its sign) in 11 lowest reported temperatures of growth, most of all on the nitrides, against 79 K for guessing their median. In 11 temperatures of decomposition, many only bounds and none on Cu or Ni, it was off by 264 K (51%; +264 K), or 135 K (26%; +84 K) with graphite, against 66 K. Those figures count as 650 °C the 2 that didn't grow below that, and the 7 that didn't decompose (1 with graphite)."], "members": [{"member": "Ir(C2H4)2(acac)", "note": "With shared crowding, 0 K. The precursor's own deposition leaves 0 K of rev-vdW-DF2's window if its carbon can also become graphite with no barrier. At 375 °C rev-vdW-DF2 favours solid C after Ir(C2H4)2(acac), by 1.11 eV an atom. The model keeps such atoms on top, for another dose to remove, so a real film may be less pure, or that solid. The precursor's carbon has no sink in the model's main runs, so any that stays shuts the face, and limits the growth by assumption. A lack of deposition by the precursor alone, or a window's upper end, is therefore no sign that it's stable. In the other limit, if its carbon can also become graphite with no barrier, which may be too easy, the precursor alone first goes on depositing at 150 °C in rev-vdW-DF2.", "r²SCAN+rVV10": 250.0, "optB88-vdW": 25.0, "RPBE": 0.0}, {"member": "Ir(C2H4)2Cp", "note": "With shared crowding, 0 K. The precursor's own deposition leaves 0 K of rev-vdW-DF2's window if its carbon can also become graphite with no barrier. At 400 °C rev-vdW-DF2 favours solid C after Ir(C2H4)2Cp, by 0.80 eV an atom. The model keeps such atoms on top, for another dose to remove, so a real film may be less pure, or that solid. The precursor's carbon has no sink in the model's main runs, so any that stays shuts the face, and limits the growth by assumption. A lack of deposition by the precursor alone, or a window's upper end, is therefore no sign that it's stable. In the other limit, if its carbon can also become graphite with no barrier, which may be too easy, the precursor alone first goes on depositing at 400 °C in rev-vdW-DF2. Such swings need the model's uniform layer, and may not be real.", "rev-vdW-DF2": 25.0, "optB88-vdW": 25.0, "RPBE": 0.0}, {"member": "Ir(CH2CHCH2)(CO)3", "note": "The precursor's carbon has no sink in the model's main runs, so any that stays shuts the face, and limits the growth by assumption. A lack of deposition by the precursor alone, or a window's upper end, is therefore no sign that it's stable. In the other limit, if its carbon can also become graphite with no barrier, which may be too easy, the precursor alone first goes on depositing at 75 °C in rev-vdW-DF2. Only thresholds tell the two apart, so it may still rise in step with the dose.", "rev-vdW-DF2": 0.0, "optB88-vdW": 0.0, "RPBE": 0.0}, {"member": "Ir(CH2CHCH2)3", "note": "With shared crowding, 0 K. The precursor's own deposition leaves 0 K of rev-vdW-DF2's window if its carbon can also become graphite with no barrier. At 375 °C rev-vdW-DF2 favours solid C after Ir(CH2CHCH2)3, by 1.14 eV an atom. The model keeps such atoms on top, for another dose to remove, so a real film may be less pure, or that solid. As the precursor lands, a ligand already lets go of much of its hold on the metal, so its binding includes that, and its first barriers aren't those of the whole molecule. Whether a search finds such a form is partly chance, and can make similar precursors' binding differ by over 2 eV. The precursor's carbon has no sink in the model's main runs, so any that stays shuts the face, and limits the growth by assumption. A lack of deposition by the precursor alone, or a window's upper end, is therefore no sign that it's stable.", "r²SCAN+rVV10": 225.0, "RPBE": 0.0}, {"member": "Ir(CH2CHCHCH2)Cp", "note": "The precursor's carbon has no sink in the model's main runs, so any that stays shuts the face, and limits the growth by assumption. A lack of deposition by the precursor alone, or a window's upper end, is therefore no sign that it's stable. In the other limit, if its carbon can also become graphite with no barrier, which may be too easy, the precursor alone first goes on depositing at 475 °C in rev-vdW-DF2.", "rev-vdW-DF2": 0.0, "optB88-vdW": 0.0, "RPBE": 0.0}, {"member": "Ir(EtCp)(CO)2", "note": "With shared crowding, 0 K. The precursor's own deposition leaves 0 K of rev-vdW-DF2's window if its carbon can also become graphite with no barrier. At 400 °C rev-vdW-DF2 favours solid C after Ir(EtCp)(CO)2, by 0.99 eV an atom. The model keeps such atoms on top, for another dose to remove, so a real film may be less pure, or that solid. At 575 °C in rev-vdW-DF2; 600 to 650 °C in r²SCAN+rVV10 the deposit rises in step with the precursor's dose, though the precursor alone deposits almost nothing. That run has only the shared steps, and may crowd the precursor's own O, N or Si differently, so either result may be false. As the precursor lands, a ligand already lets go of much of its hold on the metal, so its binding includes that, and its first barriers aren't those of the whole molecule. Whether a search finds such a form is partly chance, and can make similar precursors' binding differ by over 2 eV. The precursor's carbon has no sink in the model's main runs, so any that stays shuts the face, and limits the growth by assumption. A lack of deposition by the precursor alone, or a window's upper end, is therefore no sign that it's stable. In the other limit, if its carbon can also become graphite with no barrier, which may be too easy, the precursor alone first goes on depositing at 225 °C in rev-vdW-DF2.", "rev-vdW-DF2": 25.0, "optB88-vdW": 0.0, "RPBE": 0.0}, {"member": "Ir(EtCp)(chd)", "note": "With shared crowding, 0 K. The precursor's own deposition leaves 0 K of rev-vdW-DF2's window if its carbon can also become graphite with no barrier. At 400 °C rev-vdW-DF2 favours solid C after Ir(EtCp)(chd), by 0.68 eV an atom. The model keeps such atoms on top, for another dose to remove, so a real film may be less pure, or that solid. The precursor's carbon has no sink in the model's main runs, so any that stays shuts the face, and limits the growth by assumption. A lack of deposition by the precursor alone, or a window's upper end, is therefore no sign that it's stable. In the other limit, if its carbon can also become graphite with no barrier, which may be too easy, the precursor alone first goes on depositing at 350 °C in rev-vdW-DF2.", "optB88-vdW": 25.0, "RPBE": 0.0}, {"member": "Ir(EtCp)(cod)", "note": "With shared crowding, 0 K. The precursor's own deposition leaves 0 K of rev-vdW-DF2's window if its carbon can also become graphite with no barrier. At 400 °C rev-vdW-DF2 favours solid C after Ir(EtCp)(cod), by 0.70 eV an atom. The model keeps such atoms on top, for another dose to remove, so a real film may be less pure, or that solid. The precursor's carbon has no sink in the model's main runs, so any that stays shuts the face, and limits the growth by assumption. A lack of deposition by the precursor alone, or a window's upper end, is therefore no sign that it's stable. In the other limit, if its carbon can also become graphite with no barrier, which may be too easy, the precursor alone first goes on depositing at 350 °C in rev-vdW-DF2.", "optB88-vdW": 0.0, "RPBE": 0.0}, {"member": "Ir(Me-amd)(CO)2", "note": "With shared crowding, 0 K. The precursor's own deposition leaves 0 K of rev-vdW-DF2's window if its carbon can also become graphite with no barrier. At 275 °C rev-vdW-DF2 favours solid C after Ir(Me-amd)(CO)2, by 0.93 eV an atom. The model keeps such atoms on top, for another dose to remove, so a real film may be less pure, or that solid. The precursor's carbon has no sink in the model's main runs, so any that stays shuts the face, and limits the growth by assumption. A lack of deposition by the precursor alone, or a window's upper end, is therefore no sign that it's stable. Only thresholds tell the two apart, so it may still rise in step with the dose.", "optB88-vdW": 0.0}, {"member": "Ir(MeCp)(chd)", "note": "With shared crowding, 0 K. At 400 °C rev-vdW-DF2 favours solid C after Ir(MeCp)(chd), by 0.68 eV an atom. The model keeps such atoms on top, for another dose to remove, so a real film may be less pure, or that solid. The precursor's carbon has no sink in the model's main runs, so any that stays shuts the face, and limits the growth by assumption. A lack of deposition by the precursor alone, or a window's upper end, is therefore no sign that it's stable. In the other limit, if its carbon can also become graphite with no barrier, which may be too easy, the precursor alone first goes on depositing at 425 °C in rev-vdW-DF2.", "optB88-vdW": 25.0, "RPBE": 0.0}, {"member": "Ir(MeCp)(cod)", "note": "With shared crowding, 0 K. The precursor's own deposition leaves 0 K of rev-vdW-DF2's window if its carbon can also become graphite with no barrier. At 400 °C, in most or all of the last cycles, rev-vdW-DF2 favours solid C after Ir(MeCp)(cod), by 0.86 eV an atom. The model keeps such atoms on top, for another dose to remove, so a real film may be less pure, or that solid. The precursor's carbon has no sink in the model's main runs, so any that stays shuts the face, and limits the growth by assumption. A lack of deposition by the precursor alone, or a window's upper end, is therefore no sign that it's stable. In the other limit, if its carbon can also become graphite with no barrier, which may be too easy, the precursor alone first goes on depositing at 400 °C in rev-vdW-DF2. At 400 °C in rev-vdW-DF2; 400 °C in optB88-vdW the cycles don't settle, but swing, and their mean is given. Such swings need the model's uniform layer, and may not be real.", "rev-vdW-DF2": 25.0, "optB88-vdW": 25.0, "RPBE": 0.0}, {"member": "Ir(acac)(CO)2", "note": "The precursor's carbon has no sink in the model's main runs, so any that stays shuts the face, and limits the growth by assumption. A lack of deposition by the precursor alone, or a window's upper end, is therefore no sign that it's stable.", "rev-vdW-DF2": 0.0, "optB88-vdW": 0.0, "RPBE": 0.0}, {"member": "Ir(acac)3", "note": "With shared crowding, 75 K. The precursor's own deposition leaves 0 K of rev-vdW-DF2's window if its carbon can also become graphite with no barrier. At 350 °C rev-vdW-DF2 favours solid C after Ir(acac)3, by 0.91 eV an atom. The model keeps such atoms on top, for another dose to remove, so a real film may be less pure, or that solid. The precursor's carbon has no sink in the model's main runs, so any that stays shuts the face, and limits the growth by assumption. A lack of deposition by the precursor alone, or a window's upper end, is therefore no sign that it's stable. In the other limit, if its carbon can also become graphite with no barrier, which may be too easy, the precursor alone first goes on depositing at 225 °C in rev-vdW-DF2.", "rev-vdW-DF2": 125.0, "RPBE": 0.0}, {"member": "Ir(cod)Cp", "note": "The precursor's carbon has no sink in the model's main runs, so any that stays shuts the face, and limits the growth by assumption. A lack of deposition by the precursor alone, or a window's upper end, is therefore no sign that it's stable. In the other limit, if its carbon can also become graphite with no barrier, which may be too easy, the precursor alone first goes on depositing at 450 °C in rev-vdW-DF2.", "rev-vdW-DF2": 0.0, "optB88-vdW": 0.0, "RPBE": 0.0}, {"member": "Ir(hfac)(CO)2", "note": "With shared crowding, 25 K. At 350 °C rev-vdW-DF2 favours solid C after Ir(hfac)(CO)2, by 0.79 eV an atom. The model keeps such atoms on top, for another dose to remove, so a real film may be less pure, or that solid. The precursor's carbon has no sink in the model's main runs, so any that stays shuts the face, and limits the growth by assumption. A lack of deposition by the precursor alone, or a window's upper end, is therefore no sign that it's stable. In the other limit, if its carbon can also become graphite with no barrier, which may be too easy, the precursor alone still stops up to 650 °C in rev-vdW-DF2. Other residues, or fragments that don't reach bare C, can still shut the face, so that is no sign of stability either.", "rev-vdW-DF2": 150.0, "r²SCAN+rVV10": 225.0, "optB88-vdW": 125.0, "RPBE": 0.0}, {"member": "IrCl(CO)3", "note": "The precursor's carbon has no sink in the model's main runs, so any that stays shuts the face, and limits the growth by assumption. A lack of deposition by the precursor alone, or a window's upper end, is therefore no sign that it's stable. IrCl3 (which is assumed to be as volatile as IrI3) leaves as fast as its vapour pressure in the model allows at 525 to 600 °C in rev-vdW-DF2; 575 to 650 °C in r²SCAN+rVV10; 550 to 650 °C in optB88-vdW. That rate is an upper bound, and the pressure can be several powers of ten off, so any etching, onset or end of growth there is unsure.", "rev-vdW-DF2": 150.0}, {"member": "IrCl3", "note": "In rev-vdW-DF2, if it is as volatile as IrI3, IrCl3's dose is over 10,000 times its vapour pressure at 50 to 600 °C, so it would probably just condense there. The model doesn't let it, so any growth there may be false.", "rev-vdW-DF2": 150.0, "optB88-vdW": 150.0}, {"member": "IrCp(CO)2", "note": "As the precursor lands, a ligand already lets go of much of its hold on the metal, so its binding includes that, and its first barriers aren't those of the whole molecule. Whether a search finds such a form is partly chance, and can make similar precursors' binding differ by over 2 eV. The precursor's carbon has no sink in the model's main runs, so any that stays shuts the face, and limits the growth by assumption. A lack of deposition by the precursor alone, or a window's upper end, is therefore no sign that it's stable. In the other limit, if its carbon can also become graphite with no barrier, which may be too easy, the precursor alone first goes on depositing at 450 °C in rev-vdW-DF2. At 225 to 275 °C in r²SCAN+rVV10 the cycles don't settle, but swing, and their mean is given. Such swings need the model's uniform layer, and may not be real.", "rev-vdW-DF2": 0.0, "r²SCAN+rVV10": 125.0, "optB88-vdW": 0.0, "RPBE": 0.0}, {"member": "IrF6", "note": "IrF4 leaves as fast as its vapour pressure in the model allows at 75 °C in r²SCAN+rVV10; 50 °C in optB88-vdW. That rate is an upper bound, and the pressure can be several powers of ten off, so any etching, onset or end of growth there is unsure. Up to 400 °C the film is etched as IrF4 in only some functionals (350 to 400 °C in RPBE), so that may be their error. Whether the film grows up to 400 °C in rev-vdW-DF2 is reversed if a metal atom can join or leave the film with one halogen, as at a kink.", "rev-vdW-DF2": 0.0, "r²SCAN+rVV10": 0.0, "optB88-vdW": 0.0, "RPBE": 0.0}, {"member": "IrH(CO)4", "note": "With shared crowding, 25 K. The precursor's carbon has no sink in the model's main runs, so any that stays shuts the face, and limits the growth by assumption. A lack of deposition by the precursor alone, or a window's upper end, is therefore no sign that it's stable. In the other limit, if its carbon can also become graphite with no barrier, which may be too easy, the precursor alone first goes on depositing at 75 °C in rev-vdW-DF2.", "rev-vdW-DF2": 0.0, "r²SCAN+rVV10": 0.0, "optB88-vdW": 0.0, "RPBE": 25.0}, {"member": "IrH(PF3)4", "note": "With shared crowding, 150 K. Growth counts as self-limited at 375 to 400 °C in r²SCAN+rVV10, though it's unlimited at a lower temperature. Only thresholds tell the two apart, so it may still rise in step with the dose. ", "rev-vdW-DF2": 0.0, "r²SCAN+rVV10": 25.0, "optB88-vdW": 0.0, "RPBE": 0.0}]}]}